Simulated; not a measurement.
{"material": "amorphous Si₈₀Sc₂₀ oxynitride with 30% N", "family": "silicate, aluminate and oxynitride glasses", "design": {"Al": 0, "Mg": 0, "Sr": 0, "La": 0, "Y": 0, "Sc": 20, "Ta": 0, "Ti": 0, "nitrogen": 30}, "nominal_atomic_percent": {"Si": 30.16, "Sc": 7.54, "O": 43.61, "N": 18.69}, "method": "One small cell of this glass, which a learned potential quenched from the melt. r²SCAN in the DFT code relaxed the atoms without spin, in a cell whose volume the potential had set, and HSE06 was run on the result. A gap lies between a cell's highest filled and lowest empty levels at Γ, so tail and defect states count. The formation energy is from the elements' crystals and O₂ and N₂ molecules, with no correction. The quench is many orders of magnitude faster than any real melt's, and the glass has no hydrogen or pores, so a deposited film may be denser or lighter. This composition may crystallise, unmix or lose nitrogen when it is really melted.", "check_against_measurements": "None of these values has been checked against measurements.", "atoms_in_the_cell": {"N": 14, "O": 34, "Sc": 6, "Si": 23}, "shows_crystalline_order": false, "formation_energy_ev_per_atom": -2.464, "r2scan_gap_ev": 3.248, "hse06_gap_ev": 4.406, "relaxation": {"converged": true, "steps": 7, "energy_change_ev": -0.134, "largest_force_left_ev_per_angstrom": 0.055}, "structure_from_the_learned_potential": {"cubic_cell_side_angstrom": 9.951, "positions_angstrom": {"N": [[8.771, 8.959, 5.718], [7.829, 3.694, 5.631], [1.3, 7.418, 0.448], [1.329, 5.616, 2.34], [3.333, 8.332, 8.803], [5.71, 8.917, 8.636], [0.424, 2.48, 8.986], [9.112, 1.647, 4.089], [3.213, 4.18, 5.123], [5.329, 3.245, 6.923], [4.835, 3.431, 9.68], [2.958, 4.926, 0.382], [5.435, 6.232, 9.779], [9.765, 7.218, 3.772]], "O": [[4.633, 8.395, 1.253], [9.815, 1.023, 6.853], [2.516, 2.139, 0.816], [5.271, 8.316, 4.059], [8.389, 9.459, 8.43], [7.291, 6.867, 4.612], [8.354, 4.402, 8.176], [2.827, 7.401, 3.829], [8.124, 3.243, 0.492], [3.942, 9.357, 6.357], [4.056, 3.425, 2.405], [0.313, 3.768, 6.637], [3.775, 5.196, 7.719], [7.682, 9.732, 3.314], [6.628, 1.536, 8.557], [0.168, 1.523, 1.66], [7.489, 3.363, 2.855], [8.394, 5.776, 1.916], [6.946, 1.138, 5.629], [4.092, 1.14, 8.346], [9.068, 6.185, 6.278], [5.386, 5.83, 2.992], [7.214, 0.063, 0.709], [1.561, 2.538, 3.8], [5.06, 5.947, 5.585], [0.786, 8.558, 7.761], [5.57, 1.255, 2.425], [9.624, 4.438, 3.904], [0.254, 4.959, 9.857], [3.703, 1.493, 4.352], [1.364, 0.032, 9.795], [2.141, 2.045, 6.491], [5.657, 3.069, 4.406], [1.462, 9.875, 3.424]], "Sc": [[6.02, 9.245, 2.313], [3.446, 9.166, 4.548], [3.21, 5.434, 3.405], [1.327, 7.907, 2.583], [7.871, 1.659, 1.82], [6.742, 4.955, 1.486]], "Si": [[9.669, 5.746, 2.936], [9.461, 9.425, 7.224], [8.764, 7.324, 5.106], [0.72, 2.327, 7.277], [4.779, 2.273, 3.355], [5.735, 6.744, 4.316], [4.798, 7.829, 9.691], [3.52, 3.378, 0.835], [4.343, 4.629, 6.303], [0.651, 1.321, 3.277], [2.604, 2.635, 5.044], [8.855, 4.616, 6.646], [8.127, 0.336, 4.773], [1.128, 1.536, 0.271], [5.207, 2.34, 8.393], [6.459, 2.712, 5.771], [9.229, 3.773, 9.403], [8.522, 3.31, 4.122], [4.318, 5.113, 9.251], [4.238, 9.496, 7.917], [1.677, 8.492, 9.17], [6.981, 9.946, 9.041], [1.457, 5.75, 0.65]]}}, "structure_relaxed_by_dft": {"cubic_cell_side_angstrom": 9.951, "positions_angstrom": {"N": [[8.76, 8.958, 5.744], [7.816, 3.692, 5.63], [1.322, 7.398, 0.438], [1.303, 5.607, 2.338], [3.354, 8.331, 8.81], [5.73, 8.925, 8.607], [0.459, 2.475, 8.967], [9.091, 1.651, 4.054], [3.197, 4.211, 5.117], [5.311, 3.253, 6.917], [4.825, 3.424, 9.66], [2.944, 4.908, 0.377], [5.428, 6.216, 9.787], [9.762, 7.206, 3.801]], "O": [[4.736, 8.403, 1.226], [9.825, 1.031, 6.832], [2.538, 2.101, 0.816], [5.267, 8.326, 4.085], [8.418, 9.511, 8.453], [7.291, 6.855, 4.62], [8.361, 4.359, 8.171], [2.834, 7.417, 3.766], [8.157, 3.177, 0.481], [3.877, 9.351, 6.356], [4.057, 3.421, 2.399], [0.313, 3.756, 6.609], [3.738, 5.184, 7.727], [7.729, 9.672, 3.323], [6.628, 1.543, 8.526], [0.192, 1.511, 1.658], [7.477, 3.38, 2.842], [8.376, 5.799, 1.947], [6.929, 1.137, 5.589], [4.089, 1.135, 8.32], [9.06, 6.176, 6.302], [5.382, 5.863, 3.019], [7.213, 0.083, 0.705], [1.549, 2.558, 3.805], [5.055, 5.968, 5.621], [0.794, 8.565, 7.753], [5.583, 1.25, 2.462], [9.599, 4.443, 3.932], [0.236, 4.948, 9.878], [3.695, 1.504, 4.354], [1.376, 0.008, 9.804], [2.153, 2.05, 6.484], [5.646, 3.096, 4.406], [1.439, 9.869, 3.449]], "Sc": [[6.057, 9.236, 2.322], [3.444, 9.164, 4.546], [3.166, 5.471, 3.381], [1.289, 7.923, 2.575], [7.898, 1.666, 1.826], [6.712, 5.032, 1.538]], "Si": [[9.67, 5.744, 2.966], [9.47, 9.439, 7.24], [8.76, 7.322, 5.127], [0.732, 2.33, 7.257], [4.778, 2.281, 3.364], [5.731, 6.758, 4.356], [4.835, 7.827, 9.67], [3.514, 3.366, 0.823], [4.329, 4.649, 6.311], [0.656, 1.324, 3.282], [2.605, 2.655, 5.042], [8.855, 4.604, 6.647], [8.125, 0.321, 4.767], [1.138, 1.514, 0.254], [5.202, 2.335, 8.383], [6.444, 2.713, 5.769], [9.246, 3.747, 9.396], [8.495, 3.317, 4.113], [4.315, 5.104, 9.249], [4.244, 9.488, 7.908], [1.697, 8.466, 9.163], [6.987, 0.014, 9.036], [1.447, 5.738, 0.654]]}}, "run_times": ["a learned potential's quench at 7 K/ps in LAMMPS, 4 melts to a run, 4 runs (398 to 403 atoms): 3,990 to 4,404 s each on 4 vCPUs (AMD EPYC).", "a learned potential's quench of 6 small cells in LAMMPS (77 atoms): 195 s on 4 vCPUs (AMD EPYC).", "r²SCAN relaxation, 6 runs (77 to 82 atoms): 31 to 60 s each on 16 vCPUs (Intel Xeon).", "r²SCAN single point, 6 runs (77 to 82 atoms): 9 to 15 s each on 16 vCPUs (Intel Xeon).", "HSE06 single point, 6 runs (77 to 82 atoms): 20 to 35 s each on 16 vCPUs (Intel Xeon)."]}